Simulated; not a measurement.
{"formula": "CaCl2·H2O", "space_group": "Pnma", "property": "effective masses", "method": {"name": "r²SCAN+rVV10 without spin–orbit coupling or phonons, as the bare bands' conductivity masses, averaged over each edge's carriers at 300 K", "program": "The DFT code and BoltzTraP2 26.3.1", "known_error": "In our tests against HSE06 with spin–orbit coupling, r²SCAN's mean masses were 8% off for the electrons of 12 semiconductors and 13% off for the holes of nine, which were mostly too light."}, "notes": ["A carrier's mass is the harmonic mean over directions.", "The distance to the next band is the least at one k-point, among the states within 0.1 eV of the edge.", "The remaining notes are on the crystal's structure and ground state.", "The gap in r²SCAN+rVV10 is typically 20 to 30% too narrow, by our tests."], "values": {"electron_mass_mₑ": 0.89, "electron_masses_by_direction_mₑ": {"along b": 0.54, "along c": 1.2, "along a": 1.4}, "electron_density_of_states_mass_mₑ": 0.94, "effective_density_of_conduction_states_at_300_K_per_cm3": 2.3e+19, "conduction_bottom_at": "Γ", "distance_to_the_next_conduction_band_eV": 0.2, "hole_mass_mₑ": 2.1, "hole_masses_by_direction_mₑ": {"along a": 1.1, "along b": 3.9, "along c": 5.1}, "hole_density_of_states_mass_mₑ": 2.7, "effective_density_of_valence_states_at_300_K_per_cm3": 1.1e+20, "valence_top_at": "Γ", "distance_to_the_next_valence_band_eV": 0.03}, "structure": {"cell": {"a": 10.719, "b": 3.79, "c": 8.812}, "sites": [["Ca", "4c", 0.1754, 0.25, 0.1082], ["O", "4c", 0.1756, 0.25, 0.6048], ["H", "4c", 0.1117, 0.25, 0.6836], ["H", "4c", 0.1291, 0.25, 0.5101], ["Cl", "4c", 0.3869, 0.25, 0.8304], ["Cl", "4c", 0.3986, 0.25, 0.3913]], "relaxed_in": "r²SCAN+rVV10", "starting_structure": "a guess, made by putting other elements into another crystal's structure, and relaxing or resizing it with learned potentials"}, "ground_state": {"method": "r²SCAN+rVV10", "program": "dft", "energy_above_hull_meV_per_atom": 0, "magnetic_order": "none"}, "run_times": {"this_property": ["r²SCAN+rVV10 single point with band energies, 6 runs (24 atoms, 36 k-points): from 5 s (bands at 14 k-points) to 24 s (bands at 320 k-points) on 16 vCPUs (Intel Xeon), summing to 86 s.", "BoltzTraP2, band interpolation and Boltzmann transport (24 atoms, 9 bands, 385 irreducible k-points): 10 s on 4 vCPUs (Intel Xeon).", "Together these used 24 vCPU-minutes."]}}